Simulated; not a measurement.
{"series": "A film of wurtzite Al₀.₆₇Sc₀.₃₃N (0001), 8 cation planes thick, at the polar bulk's lattice, between two like electrodes, polarised upwards, with one N vacancy in the layer of cation plane 6", "what_changes": "both electrodes", "about": "These values are gathered from the members' own records, and the series may have further members that aren't given here. A pair of members is compared in the methods that have both. The methods disagree on it if two put it in opposite orders, each by more than any stated margin, and it's otherwise too close to tell if one is within that margin. Signs are counted likewise. A percentage is null where the mean size is within the margin. Agreement between methods doesn't show that they're right.", "quantities": [{"quantity": "the energy to make the defect, in eV, against half of N₂", "methods_and_checks": ["Each is a shorted, periodic stack at 0 K, relaxed in r²SCAN+rVV10 in VASP from one domain, with interfaces that the learned potential PET-MAD proposed. The other methods are single points on that structure. The electrodes are strained onto the film, by amounts and in cells that can differ between members. An alloy is one ordered arrangement. A stack with an electrode of pure Fe, Co or Ni has collinear spin, and any other has no spin, even if it's magnetic. A defect can trade electrons with the electrodes, and a charged one is then a sheet of charge, which can cost more than a dilute one would. These energies have no measured values to be checked against. Faces of nearly the same energy can have very different barriers, and the search can miss a lower one. Between HfO₂, Hf₀.₅Zr₀.₅O₂ and ZrO₂ on one electrode, beyond the usual shift between those films, 30% of the barriers differed by over 0.25 eV (14% of their mean), and the worst by 2.5 eV, which can reverse the change on switching. So such a difference may come from the face that was found, and not from the film or electrode."], "members": [{"member": "Al(111)", "note": "There is one in 55 Å², and the emptied site is 11.8 Å above the bottom cation plane. Its cell has 55 Å², with an electrode strained by up to 1%. It has doubts on a distorted electrode.", "r²SCAN+rVV10": 4.9, "PBEsol": 4.36, "LDA": 4.79, "RPBE": 3.89}, {"member": "Mo(110)", "note": "There is one in 83 Å², and the emptied site is 11.8 Å above the bottom cation plane. Its cell has 83 Å², with an electrode strained by up to 4%.", "r²SCAN+rVV10": 4.67, "PBEsol": 4.17, "LDA": 4.62, "RPBE": 3.62}, {"member": "Pt(111)", "note": "There is one in 55 Å², and the emptied site is 12.1 Å above the bottom cation plane. Its cell has 55 Å², with an electrode strained by up to 2%.", "r²SCAN+rVV10": 3.97, "PBEsol": 3.55, "LDA": 3.98, "RPBE": 3.01}, {"member": "Ti-ended TiN(111)", "note": "There is one in 55 Å², and the emptied site is 11.8 Å above the bottom cation plane. Its cell has 55 Å², with an electrode strained by up to 6%.", "r²SCAN+rVV10": 4.7, "PBEsol": 4.15, "LDA": 4.58, "RPBE": 3.66}], "agreement": {"margin": 0.05, "all methods": {"on_each_member's_sign": {"agree": 4, "disagree": 0}, "on_each_pair's_order": {"agree": 5, "disagree": 0, "too_close_to_tell": 1}}, "PBEsol against r²SCAN+rVV10": {"on_each_member's_sign": {"agree": 4, "disagree": 0}, "on_each_pair's_order": {"agree": 5, "disagree": 0, "too_close_to_tell": 1}, "mean_difference": -0.503, "mean_absolute_difference_as_percent_of_the_mean_size": 11.0, "mean_absolute_difference_in_changes_between_members_as_percent_of_their_mean_size": 15.2}, "LDA against r²SCAN+rVV10": {"on_each_member's_sign": {"agree": 4, "disagree": 0}, "on_each_pair's_order": {"agree": 5, "disagree": 0, "too_close_to_tell": 1}, "mean_difference": -0.0675, "mean_absolute_difference_as_percent_of_the_mean_size": 1.6, "mean_absolute_difference_in_changes_between_members_as_percent_of_their_mean_size": 16.0}, "RPBE against r²SCAN+rVV10": {"on_each_member's_sign": {"agree": 4, "disagree": 0}, "on_each_pair's_order": {"agree": 5, "disagree": 0, "too_close_to_tell": 1}, "mean_difference": -1.02, "mean_absolute_difference_as_percent_of_the_mean_size": 22.3, "mean_absolute_difference_in_changes_between_members_as_percent_of_their_mean_size": 10.6}}}]}